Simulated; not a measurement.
{"material": "P-43m Cu₃VSe₄(100) on F-43m BeSe(100)", "family": "junctions of semiconductors and insulators", "design": {"substrate": "BeSe", "film": "Cu3VSe4", "fit": 1}, "method": "One abrupt interface between two stoichiometric slabs in vacuum, at 0 K, with the film strained to the substrate. Indices are on the axes of each space group's standard setting. Each crystal was relaxed beforehand in r²SCAN+rVV10 in VASP. The learned potential PET-MAD ranked its faces and endings, and with D3 chose the arrangement, and but for magnetic metals and some other magnets set the film's thinning and inner displacements and each slab's far face, which DFT holds as they are. r²SCAN+rVV10 in our DFT code (PAW, 480 eV, dipole correction) relaxed up to 6 Å on each side of the interface, and the same atoms of each slab alone, for up to three pairs of endings. The values are those of the pair with the highest work of separation less the cost of its two cuts, which is the potential's less what the bare slabs gain in DFT. That pair's bare film is then compared, by its shape, with a table, made once beforehand, of the substrates that this library's calculations relaxed for the same cut of its face. Here the most like of them lies clearly above the lowest in a cell that tiles this one, of those with no more paired anions. So the film is also started from that lowest slab, strained to fit, and relaxed and run in the same way as the search's. It ends 0.10 J/m² lower, so the work of separation, the film's bare levels and the dipole are that film's. The field that carries the film's band edges to the interface in the joined cell is still fitted with the search's own film. Band edges are those of the unstrained bulk crystals in HSE06, plus any spin–orbit shift, lined up by the atoms' potentials in each slab's middle, and followed to the interface along any field there. The spin–orbit shifts of BeSe and Cu₃VSe₄ are from r²SCAN in VASP.", "check_against_measurements": {"summary": "The valence offsets were compared with published measurements on 103 pairs, whatever face was measured, and the conduction offsets on 40, many of them derived from measured gaps. They were 0.91 and 0.93 eV off (root mean square). Half of the valence offsets were within 0.38 eV, but 19 missed by over 1 eV, and the worst by 3.9 eV. Sorted afterwards, those with a face that is said to be made neutral by a partly filled plane, or with a warning of a field, did no better than predicting no change, and those with a gap of over 6 eV were about 1.2 eV off. The work and the dipole are unchecked. About a fifth of the library was added after this comparison: most of its magnets, ordered alloys and semimetals, every crystal of over 24 atoms, and those with Pr, Nd or a noble gas.", "properties": {"valence offset": {"bar": "missed, with a mean error in a change of 0.92 eV, against a bar of 0.35 and 1.76 for predicting no change", "least_change_taken_as_resolved": "0.95 eV"}, "conduction offset": {"bar": "missed, with a mean error in a change of 0.70 eV, against a bar of 0.35 and 1.42 for predicting no change", "least_change_taken_as_resolved": "0.95 eV"}}}, "known_limit": "Our DFT code often warns that a k-mesh, which is shifted off Γ, lacks the crystal's symmetry. For 107 bulk crystals with that warning, the HSE06 gaps were within 0.1 eV of VASP's. Its effect on the slabs is untested.", "warnings": ["Nothing tests how far the two crystals would react in time, or whether this interface could be grown. Other faces, endings or oxygen contents can give very different values."], "caution": "Some of these results are doubtful; see the notes after them.", "substrate": {"formula": "BeSe", "space_group": "F-43m", "lattice_lengths_A": [5.156, 5.156, 5.156], "face": "(100)", "cells_in_the_ending": 2, "outer_planes_before_relaxing": "Be, Se₂ at 1.3 Å, Be₂ at 2.6 Å", "on_the_relaxed_bare_face": "each element's outermost atom lies at a depth of 0.0 Å for Be and 0.1 Å for Se", "hse06_gap_eV": 3.34, "r2scan_rvv10_gap_without_spin_orbit_coupling_eV": 3.06, "spin_orbit_coupling_included": true, "bare_ionisation_energy_eV": 6.28, "bare_electron_affinity_eV": 2.95}, "film": {"formula": "Cu3VSe4", "space_group": "P-43m", "lattice_lengths_A": [5.546, 5.546, 5.546], "face": "(100)", "cells_in_the_ending": 2, "outer_planes_before_relaxing": "Cu, Se₄ at 1.4 Å, Cu₄V₂ at 2.8 Å", "on_the_relaxed_bare_face": "each element's outermost atom lies at a depth of 0.0 Å for Se, 1.2 Å for Cu and 1.4 Å for V", "note": "The lattice lengths are the unstrained crystal's, and the bare levels the strained film's.", "hse06_gap_eV": 1.7, "r2scan_rvv10_gap_without_spin_orbit_coupling_eV": 0.99, "spin_orbit_coupling_included": true, "bare_ionisation_energy_eV": 5.85, "bare_electron_affinity_eV": 4.16}, "fit": "4 cells of Cu₃VSe₄(100) on 10 of BeSe(100), with [001] along [02-1], in 132.9 Å² and 268 atoms; the film is strained by +3.9% and +3.9% in the plane and −2.0% along its normal", "values": {"valence_offset_eV": -0.29, "conduction_offset_eV": -1.93, "work_of_separation_J_per_m2": 0.43, "shortest_distance_across_A": 2.27, "interface_dipole_eV": null, "alignment": "staggered (type II), with the lower conduction edge in Cu₃VSe₄ and the higher valence edge in BeSe"}, "standard_errors": {}, "definitions": {"valence_offset_eV": "The film's valence edge less the substrate's.", "conduction_offset_eV": "The film's conduction edge less the substrate's.", "work_of_separation_J_per_m2": "The energy to part the interface into two relaxed slabs, with the film still strained.", "shortest_distance_across_A": "The shortest distance between an atom of the substrate and one of the film.", "interface_dipole_eV": "How far joining raises the film's levels against the substrate's, from where a common vacuum level puts them."}, "search": ["the learned potential PET-MAD, with D3's dispersion, relaxed 32 placings of 2 pairs of endings, and has a work of separation of 0.62 J/m² for this one, against its own bare slabs", "BeSe(100) is made neutral by a partly filled outer plane, and ends, before relaxing and in 2 cells of its face, in Be, Se₂ at 1.3 Å, Be₂ at 2.6 Å", "Cu₃VSe₄(100) is made neutral by a partly filled outer plane, and ends, before relaxing and in 2 cells of its face, in Cu, Se₄ at 1.4 Å, Cu₄V₂ at 2.8 Å"], "other_endings": null, "bonding": "shortest distance across 2.27 Å (Se–Be, the film's atom first); contacts within 1.17 times their covalent radii and 0.7 Å of both atoms' shortest: Se–Be 3.8 per nm² at 2.27–2.37 Å, Cu–Se 3.0 per nm² at 2.27–2.45 Å", "structure": {"cell_A": [[-3.645, 10.936, 0.0], [-10.936, -3.645, 0.0], [0.0, 0.0, 51.84]], "symbols": "Be Se Se Be Be Se Se Be Be Se Se Be Be Se Se Be Be Se Se Be Be Se Se Be Be Se Se Be Be Se Se Be Be Se Se Be Be Se Se Be Be Se Se Be Be Se Se Be Be Se Se Be Be Se Se Be Be Se Se Be Be Se Se Be Be Se Se Be Be Se Se Be Be Se Se Be Be Se Se Be Be Se Se Be Be Se Se Be Be Se Se Be Be Se Se Be Be Se Se Be Be Se Se Be Be Se Se Be Be Se Se Be Be Se Se Be Be Se Se Be Be Se Se Be Be Se Se Be Be Se Se Be Be Se Se Be Be Se Se Be Cu Se Se Se Se Cu Cu V Cu Cu V Se Se Se Se Cu Cu Se Se Se Se Cu Cu V Cu Cu V Se Se Se Se Cu Cu Se Se Se Se Cu Cu V Cu Cu V Se Se Se Se Cu Cu Se Se Se Se Cu Cu V Cu Cu V Se Se Se Se Cu Cu Se Se Se Se Cu Cu V Cu Cu V Se Se Se Se Cu Cu Se Se Se Se Cu Cu V Cu Cu V Se Se Se Se Cu Cu Se Se Se Se Cu Cu V Cu Cu V Se Se Se Se Cu Cu Se Se Se Se Cu Cu V Cu Cu V Se Se Se Se Cu", "substrate_atoms": 140, "positions_from_the_learned_potential_A": [[-9.1, 5.47, 6.58], [-9.11, 3.48, 6.65], [-5.47, 3.81, 6.65], [-10.94, 3.65, 7.99], [-7.29, 3.64, 7.99], [-7.3, 5.47, 9.3], [-7.28, 1.82, 9.3], [-9.11, 5.47, 10.58], [-9.11, 1.82, 10.57], [-9.11, 3.65, 11.86], [-5.47, 3.65, 11.86], [-10.94, 3.65, 13.15], [-7.29, 3.65, 13.15], [-7.29, 5.47, 14.44], [-7.29, 1.82, 14.44], [-9.11, 5.47, 15.72], [-9.11, 1.82, 15.72], [-9.11, 3.65, 17.01], [-5.47, 3.65, 17.01], [-10.94, 3.65, 18.3], [-7.28, 3.65, 18.32], [-7.32, 5.49, 19.58], [-7.23, 1.81, 19.6], [-9.16, 5.49, 20.9], [-9.09, 1.87, 20.79], [-9.3, 3.61, 22.08], [-5.56, 3.72, 22.24], [-7.53, 3.91, 23.08], [-9.1, -1.82, 6.58], [-12.76, 7.12, 6.65], [-9.11, 7.46, 6.65], [-14.58, 7.29, 7.99], [-10.94, 7.29, 7.99], [-7.3, -1.82, 9.3], [-10.93, 5.47, 9.3], [-9.11, -1.82, 10.58], [-12.76, 5.47, 10.57], [-12.76, 7.29, 11.86], [-9.11, 7.29, 11.86], [-10.94, -3.65, 13.15], [-10.94, 7.29, 13.15], [-7.29, -1.82, 14.44], [-10.94, 5.47, 14.44], [-9.11, -1.82, 15.72], [-12.76, 5.47, 15.72], [-12.76, 7.29, 17.01], [-9.11, 7.29, 17.01], [-0.01, -0.0, 18.29], [-10.93, 7.3, 18.3], [-7.26, -1.82, 19.58], [-10.94, 5.48, 19.55], [-9.14, -1.88, 20.77], [-12.78, 5.5, 20.82], [-12.92, 7.32, 22.06], [-9.1, 7.25, 22.3], [-11.08, 7.19, 23.02], [-12.75, 1.82, 6.58], [-1.82, 3.48, 6.65], [-9.11, 0.17, 6.65], [-3.64, 3.65, 7.99], [-10.94, -0.0, 7.99], [-10.94, 1.82, 9.3], [-10.93, -1.83, 9.3], [-12.76, 1.82, 10.58], [-1.82, 1.82, 10.57], [-1.82, 3.65, 11.86], [-9.11, -0.0, 11.86], [-3.65, 3.65, 13.15], [-10.94, 0.0, 13.15], [-10.94, 1.82, 14.44], [-10.94, -1.82, 14.44], [-1.82, 5.47, 15.72], [-1.82, 1.82, 15.72], [-1.82, 3.65, 17.01], [-9.11, -0.0, 17.01], [-3.64, 3.65, 18.31], [-10.95, -0.0, 18.29], [-10.95, 1.81, 19.55], [-10.98, -1.81, 19.56], [-12.74, 1.88, 20.9], [-1.83, 1.79, 20.95], [-1.84, 3.7, 22.3], [-9.12, -0.02, 22.03], [-10.86, 0.37, 23.15], [-5.46, 9.12, 6.58], [-5.47, 7.12, 6.65], [-12.76, 3.81, 6.65], [-7.29, 7.29, 7.99], [-3.64, 7.29, 7.99], [-3.65, 9.11, 9.3], [-3.64, 5.47, 9.3], [-5.47, 9.11, 10.58], [-5.47, 5.47, 10.57], [-5.47, 7.29, 11.86], [-12.76, 3.65, 11.86], [-7.29, 7.29, 13.15], [-3.65, 7.29, 13.15], [-3.65, 9.11, 14.44], [-3.65, 5.47, 14.44], [-5.47, 9.11, 15.72], [-5.47, 5.47, 15.72], [-5.47, 7.29, 17.01], [-12.76, 3.65, 17.01], [-7.29, 7.29, 18.3], [-3.65, 7.28, 18.3], [-3.65, 9.11, 19.53], [-3.64, 5.45, 19.6], [-5.43, 9.09, 20.87], [-5.51, 5.5, 20.85], [-5.55, 7.27, 22.16], [-12.64, 3.71, 22.12], [-3.6, 7.04, 22.86], [-5.46, 1.82, 6.58], [-5.47, -0.17, 6.65], [-1.82, 0.17, 6.65], [-7.29, 0.0, 7.99], [-3.64, -0.0, 7.99], [-3.65, 1.82, 9.3], [-7.28, 9.11, 9.3], [-5.47, 1.82, 10.58], [-5.47, -1.82, 10.57], [-5.47, -0.0, 11.86], [-1.82, 0.0, 11.86], [-7.29, 0.0, 13.15], [-3.65, 0.0, 13.15], [-3.65, 1.82, 14.44], [-7.29, 9.11, 14.44], [-5.47, 1.82, 15.72], [-5.47, -1.82, 15.72], [-5.47, 0.0, 17.01], [-1.82, 0.0, 17.01], [-7.28, -0.0, 18.3], [-3.65, -0.01, 18.33], [-3.63, 1.85, 19.63], [-7.29, 9.08, 19.59], [-5.42, 1.83, 20.95], [-9.1, 9.02, 20.92], [-5.26, -0.05, 22.21], [-1.67, -0.04, 22.16], [-3.4, -0.62, 23.15], [-9.26, 2.9, 45.26], [-7.47, 2.02, 44.12], [-11.03, 3.79, 44.11], [-2.07, 3.87, 44.15], [-9.14, -1.71, 44.14], [-8.37, 0.14, 42.82], [-13.8, 7.51, 42.81], [-9.25, 2.9, 42.76], [-2.84, 2.02, 42.82], [-12.0, 1.95, 42.81], [-3.78, 4.72, 42.86], [-1.09, 1.0, 41.48], [-10.12, 1.16, 41.48], [-6.56, -0.83, 41.51], [-4.65, 2.98, 41.51], [-9.25, 2.9, 40.08], [-3.79, 4.72, 40.08], [-7.5, 2.03, 38.68], [-11.0, 3.76, 38.68], [-2.04, 3.86, 38.68], [-9.18, -1.7, 38.68], [-8.34, 0.16, 37.38], [-13.81, 7.45, 37.36], [-9.25, 2.9, 37.36], [-2.87, 1.99, 37.38], [-11.99, 1.98, 37.36], [-3.78, 4.72, 37.36], [-1.1, 1.0, 36.05], [-10.12, 1.15, 36.05], [-6.56, -0.82, 36.05], [-4.65, 2.97, 36.05], [-9.25, 2.9, 34.64], [-3.79, 4.72, 34.64], [-7.5, 2.03, 33.24], [-11.0, 3.76, 33.24], [-2.04, 3.86, 33.24], [-9.18, -1.7, 33.24], [-8.34, 0.16, 31.94], [-13.81, 7.45, 31.92], [-9.25, 2.9, 31.93], [-2.87, 1.99, 31.94], [-11.99, 1.98, 31.92], [-3.78, 4.72, 31.93], [-1.1, 1.0, 30.61], [-10.12, 1.15, 30.61], [-6.56, -0.82, 30.61], [-4.65, 2.97, 30.61], [-9.36, 2.95, 29.19], [-3.88, 4.79, 29.21], [-7.66, 1.96, 27.83], [-11.01, 3.84, 27.68], [-2.07, 4.02, 27.84], [-9.19, -1.84, 27.85], [-8.54, 0.1, 26.57], [-13.75, 7.39, 26.42], [-9.29, 2.87, 26.41], [-2.77, 2.04, 26.7], [-12.1, 2.08, 26.4], [-3.9, 4.65, 26.51], [-1.05, 1.12, 25.31], [-10.29, 1.09, 25.18], [-6.57, -0.69, 25.47], [-4.67, 2.74, 25.44], [-3.73, 4.21, 23.77], [-5.61, 10.19, 45.26], [-3.83, 9.31, 44.12], [-3.74, 0.15, 44.11], [-9.36, 7.52, 44.15], [-5.49, 5.58, 44.14], [-4.73, 7.43, 42.82], [-6.51, 3.86, 42.81], [-5.61, 10.19, 42.76], [-10.13, 5.67, 42.82], [-8.35, 9.24, 42.81], [-11.07, 8.37, 42.86], [-8.38, 4.64, 41.48], [-6.48, 8.45, 41.48], [-2.92, 6.46, 41.51], [-11.94, 6.63, 41.51], [-5.61, 10.19, 40.08], [-11.08, 8.37, 40.08], [-3.86, 9.32, 38.68], [-3.71, 0.12, 38.68], [-9.33, 7.5, 38.68], [-5.53, 5.59, 38.68], [-4.7, 7.45, 37.38], [-6.52, 3.81, 37.36], [-5.6, 10.19, 37.36], [-10.17, 5.63, 37.38], [-8.34, 9.28, 37.36], [-11.07, 8.37, 37.36], [-8.39, 4.65, 36.05], [-6.47, 8.44, 36.05], [-2.92, 6.47, 36.05], [-11.94, 6.62, 36.05], [-5.61, 10.19, 34.64], [-11.08, 8.37, 34.64], [-3.86, 9.32, 33.24], [-3.71, 0.12, 33.24], [-9.33, 7.5, 33.24], [-5.53, 5.59, 33.24], [-4.7, 7.45, 31.94], [-6.52, 3.81, 31.92], [-5.6, 10.19, 31.93], [-10.17, 5.63, 31.94], [-8.34, 9.28, 31.92], [-11.07, 8.37, 31.93], [-8.39, 4.65, 30.61], [-6.47, 8.44, 30.61], [-2.92, 6.47, 30.61], [-11.94, 6.62, 30.61], [-5.5, 10.13, 29.21], [-11.03, 8.34, 29.23], [-3.89, 9.22, 27.66], [-3.63, 0.15, 27.93], [-9.26, 7.5, 27.83], [-5.61, 5.63, 27.78], [-4.85, 7.47, 26.31], [-6.54, 3.71, 26.63], [-1.96, -0.61, 26.47], [-10.03, 5.67, 26.44], [-8.29, 9.34, 26.6], [-11.03, 8.37, 26.54], [-8.21, 4.57, 25.17], [-6.65, 8.87, 24.93], [-3.14, 6.31, 24.99], [-11.77, 6.64, 25.12], [-7.27, -0.33, 23.32]], "relaxed_positions_A": [[-9.1, 5.47, 6.58], [-9.11, 3.48, 6.65], [-5.47, 3.81, 6.65], [-10.94, 3.65, 7.99], [-7.29, 3.64, 7.99], [-7.3, 5.47, 9.3], [-7.28, 1.82, 9.3], [-9.11, 5.47, 10.58], [-9.11, 1.82, 10.57], [-9.11, 3.65, 11.86], [-5.47, 3.65, 11.86], [-10.94, 3.65, 13.15], [-7.29, 3.65, 13.15], [-7.29, 5.47, 14.44], [-7.29, 1.82, 14.44], [-9.11, 5.47, 15.72], [-9.11, 1.82, 15.72], [-9.11, 3.65, 17.01], [-5.47, 3.65, 17.01], [-10.94, 3.66, 18.29], [-7.28, 3.65, 18.31], [-7.32, 5.49, 19.58], [-7.23, 1.81, 19.6], [-9.16, 5.5, 20.89], [-9.09, 1.87, 20.79], [-9.3, 3.62, 22.08], [-5.55, 3.73, 22.23], [-7.51, 3.9, 23.03], [-9.1, -1.82, 6.58], [-12.76, 7.12, 6.65], [-9.11, 7.46, 6.65], [-14.58, 7.29, 7.99], [-10.94, 7.29, 7.99], [-7.3, -1.82, 9.3], [-10.93, 5.47, 9.3], [-9.11, -1.82, 10.58], [-12.76, 5.47, 10.57], [-12.76, 7.29, 11.86], [-9.11, 7.29, 11.86], [-10.94, -3.65, 13.15], [-10.94, 7.29, 13.15], [-7.29, -1.82, 14.44], [-10.94, 5.47, 14.44], [-9.11, -1.82, 15.72], [-12.76, 5.47, 15.72], [-12.76, 7.29, 17.01], [-9.11, 7.29, 17.01], [-0.01, -0.0, 18.29], [-10.93, 7.3, 18.29], [-7.27, -1.81, 19.59], [-10.94, 5.49, 19.56], [-9.14, -1.89, 20.78], [-12.77, 5.51, 20.84], [-12.92, 7.33, 22.11], [-9.09, 7.25, 22.32], [-11.07, 7.18, 23.03], [-12.75, 1.82, 6.58], [-1.82, 3.48, 6.65], [-9.11, 0.17, 6.65], [-3.64, 3.65, 7.99], [-10.94, -0.0, 7.99], [-10.94, 1.82, 9.3], [-10.93, -1.83, 9.3], [-12.76, 1.82, 10.58], [-1.82, 1.82, 10.57], [-1.82, 3.65, 11.86], [-9.11, 0.0, 11.86], [-3.65, 3.65, 13.15], [-10.94, 0.0, 13.15], [-10.94, 1.82, 14.44], [-10.94, -1.82, 14.44], [-1.82, 5.47, 15.72], [-1.82, 1.82, 15.72], [-1.82, 3.65, 17.01], [-9.11, 0.0, 17.01], [-3.64, 3.65, 18.3], [-10.95, -0.0, 18.29], [-10.94, 1.82, 19.56], [-10.98, -1.81, 19.57], [-12.74, 1.89, 20.9], [-1.82, 1.79, 20.95], [-1.84, 3.7, 22.33], [-9.13, -0.01, 22.05], [-10.86, 0.37, 23.16], [-5.46, 9.12, 6.58], [-5.47, 7.12, 6.65], [-12.76, 3.81, 6.65], [-7.29, 7.29, 7.99], [-3.64, 7.29, 7.99], [-3.65, 9.11, 9.3], [-3.64, 5.47, 9.3], [-5.47, 9.11, 10.58], [-5.47, 5.47, 10.57], [-5.47, 7.29, 11.86], [-12.76, 3.65, 11.86], [-7.29, 7.29, 13.15], [-3.65, 7.29, 13.15], [-3.65, 9.11, 14.44], [-3.65, 5.47, 14.44], [-5.47, 9.11, 15.72], [-5.47, 5.47, 15.72], [-5.47, 7.29, 17.01], [-12.76, 3.65, 17.01], [-7.29, 7.29, 18.29], [-3.64, 7.28, 18.3], [-3.64, 9.11, 19.54], [-3.64, 5.46, 19.6], [-5.43, 9.09, 20.86], [-5.51, 5.53, 20.83], [-5.56, 7.28, 22.18], [-12.62, 3.72, 22.16], [-3.61, 7.06, 22.82], [-5.46, 1.82, 6.58], [-5.47, -0.17, 6.65], [-1.82, 0.17, 6.65], [-7.29, 0.0, 7.99], [-3.64, -0.0, 7.99], [-3.65, 1.82, 9.3], [-7.28, 9.11, 9.3], [-5.47, 1.82, 10.58], [-5.47, -1.82, 10.57], [-5.47, 0.0, 11.86], [-1.82, 0.0, 11.86], [-7.29, 0.0, 13.15], [-3.65, 0.0, 13.15], [-3.65, 1.82, 14.44], [-7.29, 9.11, 14.44], [-5.47, 1.82, 15.72], [-5.47, -1.82, 15.72], [-5.47, 0.0, 17.01], [-1.82, 0.0, 17.01], [-7.28, -0.01, 18.3], [-3.65, -0.01, 18.33], [-3.62, 1.85, 19.63], [-7.29, 9.08, 19.59], [-5.41, 1.84, 20.93], [-9.1, 9.01, 20.92], [-5.23, -0.04, 22.22], [-1.66, -0.05, 22.16], [-3.38, -0.63, 23.14], [-9.28, 2.89, 45.28], [-7.5, 2.01, 44.13], [-11.05, 3.78, 44.13], [-2.09, 3.86, 44.16], [-9.16, -1.72, 44.16], [-8.39, 0.13, 42.83], [-13.82, 7.5, 42.82], [-9.27, 2.89, 42.77], [-2.86, 2.01, 42.83], [-12.02, 1.94, 42.83], [-3.8, 4.71, 42.87], [-1.11, 0.99, 41.5], [-10.14, 1.15, 41.5], [-6.58, -0.84, 41.52], [-4.67, 2.97, 41.52], [-9.27, 2.89, 40.1], [-3.81, 4.71, 40.1], [-7.53, 2.02, 38.69], [-11.02, 3.75, 38.69], [-2.06, 3.85, 38.69], [-9.2, -1.72, 38.69], [-8.36, 0.15, 37.39], [-13.83, 7.44, 37.37], [-9.27, 2.89, 37.38], [-2.9, 1.98, 37.39], [-12.01, 1.97, 37.37], [-3.8, 4.71, 37.38], [-1.12, 0.99, 36.07], [-10.14, 1.14, 36.06], [-6.58, -0.83, 36.07], [-4.67, 2.96, 36.06], [-9.27, 2.89, 34.66], [-3.81, 4.71, 34.66], [-7.53, 2.02, 33.26], [-11.02, 3.75, 33.25], [-2.06, 3.85, 33.26], [-9.2, -1.72, 33.25], [-8.36, 0.15, 31.95], [-13.83, 7.44, 31.93], [-9.27, 2.89, 31.94], [-2.9, 1.98, 31.95], [-12.01, 1.97, 31.93], [-3.8, 4.71, 31.94], [-1.12, 0.99, 30.63], [-10.14, 1.14, 30.63], [-6.58, -0.83, 30.63], [-4.67, 2.96, 30.63], [-9.35, 2.92, 29.21], [-3.88, 4.77, 29.24], [-7.64, 1.94, 27.87], [-11.0, 3.82, 27.72], [-2.07, 4.01, 27.88], [-9.21, -1.86, 27.87], [-8.54, 0.09, 26.6], [-13.77, 7.36, 26.43], [-9.28, 2.85, 26.45], [-2.76, 2.03, 26.74], [-12.11, 2.07, 26.42], [-3.89, 4.64, 26.54], [-1.07, 1.07, 25.31], [-10.27, 1.11, 25.21], [-6.62, -0.76, 25.43], [-4.65, 2.76, 25.43], [-3.74, 4.22, 23.79], [-5.63, 10.18, 45.28], [-3.85, 9.3, 44.13], [-3.76, 0.14, 44.13], [-9.38, 7.5, 44.16], [-5.51, 5.57, 44.16], [-4.75, 7.42, 42.83], [-6.53, 3.85, 42.82], [-5.63, 10.18, 42.77], [-10.15, 5.66, 42.83], [-8.37, 9.23, 42.83], [-11.09, 8.36, 42.87], [-8.4, 4.63, 41.5], [-6.5, 8.44, 41.5], [-2.94, 6.45, 41.52], [-11.96, 6.62, 41.52], [-5.63, 10.18, 40.1], [-11.1, 8.36, 40.1], [-3.88, 9.31, 38.69], [-3.73, 0.11, 38.69], [-9.35, 7.49, 38.69], [-5.55, 5.58, 38.69], [-4.72, 7.44, 37.39], [-6.54, 3.8, 37.37], [-5.63, 10.18, 37.38], [-10.19, 5.62, 37.39], [-8.36, 9.27, 37.37], [-11.09, 8.36, 37.38], [-8.41, 4.64, 36.07], [-6.49, 8.43, 36.06], [-2.94, 6.46, 36.07], [-11.96, 6.61, 36.06], [-5.63, 10.18, 34.66], [-11.1, 8.36, 34.66], [-3.88, 9.31, 33.26], [-3.73, 0.11, 33.25], [-9.35, 7.49, 33.26], [-5.55, 5.58, 33.25], [-4.72, 7.44, 31.95], [-6.54, 3.8, 31.93], [-5.63, 10.18, 31.94], [-10.19, 5.62, 31.95], [-8.36, 9.27, 31.93], [-11.09, 8.36, 31.94], [-8.41, 4.64, 30.63], [-6.49, 8.43, 30.63], [-2.94, 6.46, 30.63], [-11.96, 6.61, 30.63], [-5.54, 10.12, 29.23], [-11.04, 8.33, 29.24], [-3.92, 9.21, 27.69], [-3.67, 0.16, 27.97], [-9.26, 7.51, 27.85], [-5.62, 5.6, 27.8], [-4.88, 7.46, 26.32], [-6.54, 3.69, 26.63], [-1.99, -0.63, 26.51], [-10.02, 5.65, 26.47], [-8.33, 9.37, 26.6], [-11.05, 8.34, 26.56], [-8.24, 4.53, 25.18], [-6.65, 8.85, 24.97], [-3.16, 6.29, 25.02], [-11.78, 6.6, 25.15], [-7.25, -0.31, 23.28]], "largest_force_eV_per_A": 0.012}, "notes_on_the_results": {"warnings": ["BeSe's bare levels, and so the dipole, are those of its partly filled plane, and may be far from a real surface's. So may the line-up, where the crystals hardly bond.", "In the slab of Cu₃VSe₄, the elements' potentials have shifted from the bulk's by amounts that differ by 0.31 eV, and their mean places its edges.", "Cu₃VSe₄'s bare levels, and so the dipole, are those of its partly filled plane, and may be far from a real surface's. So may the line-up, where the crystals hardly bond.", "The joined cell has rearranged, moving an atom of Cu in Cu₃VSe₄ by 2.3 Å, and another search could end elsewhere.", "The crystals have begun to react or mix, and the values include that. These atoms have lost at least half of their shortest bonds to their own crystal, and are bonded to the other: 1 Cu of Cu₃VSe₄ (from Se to Se).", "Alone, the slab of BeSe has rearranged, moving an atom of Be by 2.0 Å. Its bare levels are that slab's, and the work is measured against it.", "Alone, the slab of Cu₃VSe₄ has rearranged, moving an atom of Cu by 3.9 Å. Its bare levels are that slab's, and the work is measured against it.", "The joined cell is the search's own, and wasn't started again from the lower bare film, so it may not be the lowest. A lower one would have a higher work, and could have another line-up and dipole.", "The comparison with measurements had each search's own bare slabs and joined cell, so it doesn't test a work that is found this way."], "why_null": "Values of other_endings and interface_dipole_eV that aren't known to be sound are left out."}, "run_times": ["structure search with the learned potential PET-MAD and D3 (268 atoms): 585 s on 16 vCPUs (AMD EPYC).", "r²SCAN+rVV10 potentials and edges of a bulk crystal in our DFT code, 2 runs (2 to 8 atoms): 5 to 6 s each on 16 vCPUs (Intel Xeon).", "HSE06 band edges of a bulk crystal in our DFT code, 2 runs (2 to 8 atoms): 9 to 11 s each on 16 vCPUs (AMD EPYC, Intel Xeon).", "r²SCAN+rVV10 relaxation of a slab in our DFT code, 5 runs (128 to 268 atoms): 102 to 1,562 s each on 16 vCPUs (AMD EPYC, Intel Xeon).", "r²SCAN+rVV10 single point of a slab in our DFT code, 5 runs (128 to 268 atoms): 55 to 467 s each on 16 vCPUs (AMD EPYC, Intel Xeon).", "r²SCAN+rVV10 relaxation of the film that starts from the table's slab in our DFT code (128 atoms): 390 s on 16 vCPUs (Intel Xeon).", "r²SCAN+rVV10 single point of the film that starts from the table's slab in our DFT code (128 atoms): 187 s on 16 vCPUs (Intel Xeon).", "HSE06 band edges of BeSe, at listed points and over the zone, in our DFT code (2 atoms): 7 s on 16 vCPUs (AMD EPYC).", "HSE06 band edges of Cu₃VSe₄, at listed points and over the zone, in our DFT code (8 atoms): 19 s on 16 vCPUs (AMD EPYC)."]}